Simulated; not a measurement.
{"series": "Competing phases: Ruddlesden–Popper A₅Ti₄O₁₃, stress-free", "what_changes": "A", "about": "These values are gathered from the members' own records, and the series may have further members that aren't given here. A pair of members is compared in the methods that have both. The methods disagree on it if two put it in opposite orders, each by more than any stated margin, and it's otherwise too close to tell if one is within that margin. Signs are counted likewise. A percentage is null where the mean size is within the margin. Agreement between methods doesn't show that they're right.", "quantities": [{"quantity": "its energy over the compounds into which it could split, in meV per formula unit", "methods_and_checks": ["DFT in VASP at 0 K, in small ordered cells, from structures that the learned potential PET-MAD proposed. Each functional has its own relaxations, but for HSE06, which is on the r²SCAN+rVV10 structures. For such cells it has no check against measurements."], "members": [{"member": "Ba", "r²SCAN+rVV10": -379.9, "PBEsol": -396.6, "LDA": -417.0, "HSE06": -401.4}, {"member": "Ca", "r²SCAN+rVV10": 134.8, "PBEsol": 82.0, "LDA": 145.1, "HSE06": 58.5}, {"member": "Sr", "r²SCAN+rVV10": -243.8, "PBEsol": -249.3, "LDA": -237.6, "HSE06": -255.7}], "agreement": {"margin": 1.5, "all methods": {"on_each_member's_sign": {"agree": 3, "disagree": 0}, "on_each_pair's_order": {"agree": 3, "disagree": 0}}, "PBEsol against r²SCAN+rVV10": {"on_each_member's_sign": {"agree": 3, "disagree": 0}, "on_each_pair's_order": {"agree": 3, "disagree": 0}, "mean_difference": -25.0, "mean_absolute_difference_as_percent_of_the_mean_size": 9.9, "mean_absolute_difference_in_changes_between_members_as_percent_of_their_mean_size": 9.2}, "LDA against r²SCAN+rVV10": {"on_each_member's_sign": {"agree": 3, "disagree": 0}, "on_each_pair's_order": {"agree": 3, "disagree": 0}, "mean_difference": -6.87, "mean_absolute_difference_as_percent_of_the_mean_size": 7.1, "mean_absolute_difference_in_changes_between_members_as_percent_of_their_mean_size": 9.2}, "HSE06 against r²SCAN+rVV10": {"on_each_member's_sign": {"agree": 3, "disagree": 0}, "on_each_pair's_order": {"agree": 3, "disagree": 0}, "mean_difference": -36.6, "mean_absolute_difference_as_percent_of_the_mean_size": 14.5, "mean_absolute_difference_in_changes_between_members_as_percent_of_their_mean_size": 12.5}}}]}